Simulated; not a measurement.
{"formula": "Ca5P9", "space_group": "Fdd2", "property": "orbital make-up of the electronic states", "method": {"name": "r²SCAN, with Löwdin's projections of the states", "program": "our DFT code", "known_error": "In our tests on 61 crystals, our DFT code and VASP agreed within 0.05 eV on a centre and 1 point on a share nine times in ten, but another choice of orbitals often changes a share by 10 to 60% of itself, and typically moves a centre by 0.1 eV, or by 0.3 for an early metal's d and 0.7 for a metal's p."}, "notes": ["Our DFT code projects the states on free atoms' orbitals, made orthogonal by Löwdin's method, and our own script averages over energy, so counts and shares are approximate.", "A shell's centre is the mean energy of the middle 80% of its filled states, over all its element's atoms, and its marks are the means around their 10% and 90% points. Its count includes its share of the bonds, so a formally empty shell has one too.", "Energies are from the Fermi level, and states are counted down to −17 eV. A shell may have gaps between its marks, so its centre is a mean and needn't be a level. Weight in a distant band can pull a mark far out, and the centre too.", "Densities of states are of both spins, and are converged to about 5%, except beside narrow peaks and in dips. Those at the Fermi level are averaged over about 0.1 eV, so beside a steep edge they take in its tail.", "The rest of the states lies in shells that aren't named, such as most elements' outer s, or in no orbital, as between the atoms. Most metals' empty p shells aren't projected on, so their neighbours' counts and shares take in part of that weight.", "The empty d shell of Ca is projected on for the shares, and not for the counts.", "The d shell of Ca is wide enough to take in part of the neighbours' states, so its weight at the Fermi level can be too high."], "structure": {"cell": {"a": 14.539, "b": 17.279, "c": 9.719}, "sites": [["Ca", "8a", 0, 0, 0], ["Ca", "16b", 0.0135, 0.1095, 0.3556], ["Ca", "16b", 0.0259, 0.189, 0.7769], ["P", "8a", 0, 0, 0.5754], ["P", "16b", 0.0325, 0.3291, 0.5943], ["P", "16b", 0.1072, 0.2391, 0.4848], ["P", "16b", 0.1107, 0.0383, 0.7106], ["P", "16b", 0.1156, 0.1748, 0.0525]], "relaxed_in": "r²SCAN", "starting_structure": "a guess, made by putting other elements into another crystal's structure, and relaxing or resizing it with learned potentials"}, "values": {"filled_shells": {"P 3p": {"electrons_per_atom": 4.0, "centre_eV": -3.48, "lower_mark_eV": -8.0, "upper_mark_eV": -1.0}}, "states_at_the_fermi_level_per_eV_per_atom": 0.31, "mean_states_per_eV_per_atom_in_ranges_from_the_fermi_level": {"−1.5 to 0 eV": 0.36, "−0.3 to 0 eV": 0.27, "0 to 0.3 eV": 0.2, "0 to 1.5 eV": 0.17}, "shares_at_the_fermi_level_percent": {"P 3p": 71, "Ca 3d": 21, "the rest": 7}, "states_at_the_fermi_level_per_eV_per_atom_of_its_element": {"Ca 3d": 0.19, "P 3p": 0.34}}, "ground_state": {"method": "r²SCAN", "program": "our DFT code", "energy_above_hull_meV_per_atom": 99, "magnetic_order": "none"}, "notes_on_the_results": {"notes": ["Within 1.5 eV of the Fermi level the density of states, per eV and atom and averaged over about 0.1 eV, is highest (0.63) at −1.15 eV. It stays above half of that from −2.18 to −0.98 eV, which reaches beyond those 1.5 eV. Unaveraged, it is under 0.002, as in a gap or a very light band, from about +0.48 to +0.98 eV.", "The remaining notes are on the crystal's structure and ground state.", "The ground state's Fermi level lies about 0.5 eV below a gap of about 0.5 eV, with 2 holes between them for every 28 atoms."]}, "run_times": {"this_property": ["Our DFT code, r²SCAN single point with density of states, 2 runs (28 atoms, 5×5×5 k-mesh, 9×9×9 k-mesh for the density of states): 2.7 to 2.8 min each on 16 vCPUs (AMD EPYC).", "Of these, the runs added for the analysis of the shells (methods run: r²SCAN) used 44 vCPU-minutes.", "Of these, the runs added for the analysis of the Fermi level (methods run: r²SCAN) used 43 vCPU-minutes.", "A calculation may also rest on runs that weren't added for it."]}}